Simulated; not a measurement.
{"formula": "Sc5NiGa2", "space_group": "Pbam", "property": "plasma frequency and Fermi velocity", "method": {"name": "r²SCAN", "program": "The DFT code and BoltzTraP2 26.3.1", "known_error": "In our tests on 28 metals, its plasma frequencies missed the measured ones by 13% in the median and were mostly too high, most of all in the magnets Fe and FeSn, at 1.7 and 2.6 times the measured."}, "notes": ["BoltzTraP2 interpolated the bands from 792 irreducible k-points. The sums over the Fermi surface are at 300 K, without spin–orbit coupling. The plasma frequency is Drude's, unscreened. All electrons are taken to have one mean free path λ, which isn't calculated. Correlations that make electrons heavier are left out."], "values": {"plasma_frequency_eV": 1.97, "rms_fermi_velocity_1e5_m_per_s": 2.09, "resistivity_times_mean_free_path_1e-16_ohm_m2": 28.3, "lowest_plasma_frequency_eV": 1.39, "highest_plasma_frequency_eV": 2.24, "resistivity_times_mean_free_path_along_best_axis_1e-16_ohm_m2": 23.1, "resistivity_times_mean_free_path_along_worst_axis_1e-16_ohm_m2": 51.0}, "structure": {"cell": {"a": 6.319, "b": 11.355, "c": 4.381}, "sites": [["Sc", "2a", 0, 0, 0], ["Sc", "4g", 0.1268, 0.2848, 0], ["Sc", "4h", 0.1799, 0.5863, 0.5], ["Ni", "2c", 0, 0.5, 0], ["Ga", "4h", 0.1105, 0.8416, 0.5]], "relaxed_in": "r²SCAN", "starting_structure": "a guess, made by putting other elements into a known structure and scaling its cell"}, "ground_state": {"method": "r²SCAN", "program": "dft", "energy_above_hull_meV_per_atom": 56, "magnetic_order": "none"}, "notes_on_the_results": {"notes": ["The plasma frequency is 2.24 eV along a, 2.16 along c and 1.39 along b, with a root mean square of 1.97. On their own k-mesh, these sums have 0.67 states per eV and atom at the Fermi level.", "The resistivity times λ is 23.1 × 10⁻¹⁶ Ω m² along c, 23.2 along a and 51.0 along b, with a harmonic mean of 28.3."]}, "run_times": {"this_property": ["r²SCAN single point with band energies, 7 runs (16 atoms, 140 k-points): from 15 s (bands at 135 k-points) to 39 s (bands at 320 k-points) on 16 vCPUs, summing to 3.4 min.", "BoltzTraP2, band interpolation and Boltzmann transport, 4 runs (16 atoms): from 3 s (10 bands, 54 irreducible k-points) to 7 s (11 bands, 792 irreducible k-points) on 4 vCPUs (AMD EPYC), summing to 17 s.", "Together these used 56 vCPU-minutes."]}}